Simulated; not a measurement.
{"series": "Local modes of Au_Si–H_i in silicon, by charge", "what_changes": "the charge", "about": "These values are gathered from the members' own records, and the series may have further members that aren't given here. A pair of members is compared in the methods that have both. The methods disagree on it if two put it in opposite orders, each by more than any stated margin, and it's otherwise too close to tell if one is within that margin. Signs are counted likewise. A percentage is null where the mean size is within the margin. Agreement between methods doesn't show that they're right.", "quantities": [{"quantity": "the harmonic wavenumber of the highest local vibrational mode of the defect's light atoms and their neighbours, in cm⁻¹", "methods_and_checks": ["Plane-wave PAW DFT in VASP, by finite displacements, in cells of 64 to 224 sites. Each method relaxes the defect itself, on one fixed lattice. A mode counts as local only outside the host's phonon bands, so a defect with none may still vibrate faster than one whose mode lies in a gap between them. Another method's value is for the mode that is highest in r²SCAN, though it may not be that method's own highest. It's r²SCAN's value times their ratio, which may be from a smaller cell or fewer k-points. A small v is a vacancy. For modes of H, r²SCAN passed a check against 43 measured lines, mostly stretches, in Si, Ge, III–V and II–VI compounds and oxides. Taking the anharmonic fundamental where one is given, it was 3.3% off on average and 12% at worst, and its changes between defects in one host were 15% off, with the right sign in all 61 that were over 3%. Ten of those stretches have only a harmonic value, which was 5% too high on average. With the same anharmonic shifts, HSE06 was about 4% off (mostly too high), PBEsol 6% (mostly too low) and RPBE 3%."], "members": [{"member": "-2", "note": "In r²SCAN it lies 274% above the host's phonon bands. The light atom with the largest share is H (100%), which is nearest to Au at 1.62 Å.", "r²SCAN": 1940.0, "HSE06": 1956.0, "PBEsol": 1795.0, "RPBE": 1798.0}, {"member": "-1", "note": "In r²SCAN it lies 270% above the host's phonon bands. The light atom with the largest share is H (100%), which is nearest to Au at 1.62 Å.", "r²SCAN": 1923.0, "HSE06": 1932.0, "PBEsol": 1781.0, "RPBE": 1785.0}, {"member": "0", "note": "In r²SCAN it lies 202% above the host's phonon bands. The light atom with the largest share is H (99%), which is nearest to Si at 1.69 Å and Au at 1.71 Å. Its spin is undecided.", "r²SCAN": 1567.0, "HSE06": 1586.0, "PBEsol": 1567.0, "RPBE": 1502.0}, {"member": "+1", "note": "In r²SCAN it lies 191% above the host's phonon bands. The light atom with the largest share is H (99%), which is nearest to Si at 1.66 Å and Au at 1.73 Å. A small gap between its levels may soften it.", "r²SCAN": 1512.0, "HSE06": 1529.0, "PBEsol": 1539.0, "RPBE": 1460.0}], "agreement": {"margin": 10.0, "all methods": {"on_each_member's_sign": {"agree": 4, "disagree": 0}, "on_each_pair's_order": {"agree": 6, "disagree": 0}}, "HSE06 against r²SCAN": {"on_each_member's_sign": {"agree": 4, "disagree": 0}, "on_each_pair's_order": {"agree": 6, "disagree": 0}, "mean_difference": 15.2, "mean_absolute_difference_as_percent_of_the_mean_size": 0.9, "mean_absolute_difference_in_changes_between_members_as_percent_of_their_mean_size": 1.9}, "PBEsol against r²SCAN": {"on_each_member's_sign": {"agree": 4, "disagree": 0}, "on_each_pair's_order": {"agree": 6, "disagree": 0}, "mean_difference": -65.0, "mean_absolute_difference_as_percent_of_the_mean_size": 4.5, "mean_absolute_difference_in_changes_between_members_as_percent_of_their_mean_size": 40.1}, "RPBE against r²SCAN": {"on_each_member's_sign": {"agree": 4, "disagree": 0}, "on_each_pair's_order": {"agree": 6, "disagree": 0}, "mean_difference": -99.2, "mean_absolute_difference_as_percent_of_the_mean_size": 5.7, "mean_absolute_difference_in_changes_between_members_as_percent_of_their_mean_size": 20.9}}}]}